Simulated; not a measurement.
{"series": "Adsorption of compounds of Mo on amorphous SiO₂ with 4.1 F per nm²", "what_changes": "the ligands", "about": "These values are gathered from the members' own records, and the series may have further members that aren't given here. A pair of members is compared in the methods that have both. The methods disagree on it if two put it in opposite orders, each by more than any stated margin, and it's otherwise too close to tell if one is within that margin. Signs are counted likewise. A percentage is null where the mean size is within the margin. Agreement between methods doesn't show that they're right.", "quantities": [{"quantity": "adsorption energy, in eV", "methods_and_checks": ["Plane-wave PAW DFT, with one adsorbate in a periodic slab's cell. A learned potential proposed the poses, r²SCAN+rVV10 relaxed the best, and the other functionals took its lowest structure, which they relaxed again on metals and left as it was elsewhere, so another form may be lower in them. Each value is for the lowest structure found in which the adsorbate stays whole, counted from the clean slab and the free adsorbate, and is negative for binding. A member that reacted in every start, or in effect in its lowest structure, is missing. Reactions weren't searched for and no barrier was calculated, so a member with no remark on a lower product may be only metastable too. Members can also differ in their cell, as each one's coverage shows, and unlike surfaces in their slab's thickness and in how fully they're ended."], "members": [{"member": "MoOCl4", "note": "0.7 per nm²; no bond to the surface, reaching below the outermost atoms; counted from a metastable form of the clean slab; the search also met a lower product of a reaction, at -0.93 eV in r²SCAN+rVV10; its class is unchecked against measurements", "r²SCAN+rVV10": -0.7, "rev-vdW-DF2": -0.55, "RPBE-D3": -0.63, "HSE06-D3": -0.88, "ωB97M-V": -0.78}, {"member": "MoCl5", "note": "0.7 per nm²; no bond to the surface, reaching below the outermost atoms; counted from a metastable form of the clean slab; its class is unchecked against measurements", "r²SCAN+rVV10": -0.68, "rev-vdW-DF2": -0.53, "RPBE-D3": -0.57, "HSE06-D3": -0.89, "ωB97M-V": -0.79}, {"member": "Mo(CO)6", "note": "0.7 per nm²; no bond to the surface, reaching below the outermost atoms; counted from a metastable form of the clean slab; its class is unchecked against measurements", "r²SCAN+rVV10": -0.66, "rev-vdW-DF2": -0.51, "RPBE-D3": -0.57, "HSE06-D3": -0.74, "ωB97M-V": -0.68}, {"member": "Mo(C6H6)2", "note": "0.7 per nm²; no bond to the surface, reaching below the outermost atoms; counted from a metastable form of the clean slab; its class is unchecked against measurements", "r²SCAN+rVV10": -0.64, "rev-vdW-DF2": -0.54, "RPBE-D3": -0.55, "HSE06-D3": -0.73, "ωB97M-V": -0.71}, {"member": "Mo(NMe2)4", "note": "0.7 per nm²; N bonded to the surface's Si at 1.96 Å; counted from a metastable form of the clean slab; the search also met a lower product of a reaction, at -0.91 eV in r²SCAN+rVV10; its class is unchecked against measurements", "r²SCAN+rVV10": -0.82, "rev-vdW-DF2": -0.61, "RPBE-D3": -0.52, "HSE06-D3": -0.79, "ωB97M-V": -0.92}, {"member": "Mo(NtBu)2(NMe2)2", "note": "0.7 per nm²; N bonded to the surface's Si at 1.93 Å; counted from a metastable form of the clean slab; its class is unchecked against measurements", "r²SCAN+rVV10": -0.97, "rev-vdW-DF2": -0.78, "RPBE-D3": -0.74, "HSE06-D3": -0.97, "ωB97M-V": -1.08}], "agreement": {"margin": 0.05, "all methods": {"on_each_member's_sign": {"agree": 6, "disagree": 0}, "on_each_pair's_order": {"agree": 5, "disagree": 2, "too_close_to_tell": 8}}, "rev-vdW-DF2 against r²SCAN+rVV10": {"on_each_member's_sign": {"agree": 6, "disagree": 0}, "on_each_pair's_order": {"agree": 9, "disagree": 0, "too_close_to_tell": 6}, "mean_difference": 0.158, "mean_absolute_difference_as_percent_of_the_mean_size": 21.3, "mean_absolute_difference_in_changes_between_members_as_percent_of_their_mean_size": 31.2}, "RPBE-D3 against r²SCAN+rVV10": {"on_each_member's_sign": {"agree": 6, "disagree": 0}, "on_each_pair's_order": {"agree": 6, "disagree": 1, "too_close_to_tell": 8}, "mean_difference": 0.148, "mean_absolute_difference_as_percent_of_the_mean_size": 19.9, "mean_absolute_difference_in_changes_between_members_as_percent_of_their_mean_size": 74.0}, "HSE06-D3 against r²SCAN+rVV10": {"on_each_member's_sign": {"agree": 6, "disagree": 0}, "on_each_pair's_order": {"agree": 7, "disagree": 2, "too_close_to_tell": 6}, "mean_difference": -0.0883, "mean_absolute_difference_as_percent_of_the_mean_size": 13.2, "mean_absolute_difference_in_changes_between_members_as_percent_of_their_mean_size": 81.4}, "ωB97M-V against r²SCAN+rVV10": {"on_each_member's_sign": {"agree": 6, "disagree": 0}, "on_each_pair's_order": {"agree": 10, "disagree": 0, "too_close_to_tell": 5}, "mean_difference": -0.0817, "mean_absolute_difference_as_percent_of_the_mean_size": 11.0, "mean_absolute_difference_in_changes_between_members_as_percent_of_their_mean_size": 27.4}}}]}